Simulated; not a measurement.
{"title": "A radical breaks one of a surface atom's bonds (the etchant: H; the surface: Si(111), with one Cl on each top Si atom; the site: 1; the bond: to *Si (a back bond); the atom's end groups: Cl₃; the atom's bonds to the solid: 1; the atom that the radical attacks: the reacting one; the earlier steps: 2 × Cl₂)", "sort": "a radical breaks one of a surface atom's bonds", "series": [{"series": "A radical breaks one of a surface atom's bonds (the surface: Si(111), with one Cl on each top Si atom; the site: 1; the bond: to *Si (a back bond); the atom's end groups: Cl₃; the atom's bonds to the solid: 1; the atom that the radical attacks: the reacting one; the earlier steps: 2 × Cl₂)", "what_changes": "the etchant", "here": "H"}, {"series": "A radical breaks one of a surface atom's bonds (the etchant: H; the atom's end groups: Cl₃; the atom's bonds to the solid: 1; the atom that the radical attacks: the reacting one; the earlier steps: 2 × Cl₂; the kind of bond: one to the solid)", "what_changes": "the surface and its site", "here": "Si(111), with one Cl on each top Si atom; site 1; (*Si)SiCl₃; bond to *Si (a back bond)"}, {"series": "A radical breaks one of a surface atom's bonds (the etchant: H; the surface: Si(111), with one Cl on each top Si atom; the site: 1; the atom's end groups at first: Cl; the atom that the radical attacks: the reacting one; the kind of bond: one to the solid; the earlier steps' gas: Cl₂)", "what_changes": "the number of earlier steps on that atom", "here": "2, (*Si)SiCl₃, bond to *Si (a back bond)"}, {"series": "A radical breaks one of a surface atom's bonds (the etchant: H; the surface: Si(111), with one X on each top Si atom; the site: 1; the bond: to *Si (a back bond); the atom's end groups: X₃; the atom's bonds to the solid: 1; the atom that the radical attacks: the reacting one; the earlier steps: 2 × X₂)", "what_changes": "the halogen X", "here": "Cl"}], "method": "The structures were to be converged with r²SCAN+rVV10 on a slab, in the DFT code, after any search for them with a learned potential.", "no_result": "The step wasn't searched, since the product of the earlier step (*Si)₂SiCl₂ + Cl₂(g) → (*Si)SiCl₃ + *SiCl rearranged as it relaxed. ", "run_times": ["search for the lowest product with the learned potential PET-MAD and D3(BJ), 3 runs (74 to 76 atoms): 94 to 251 s each on 16 vCPUs (AMD EPYC, Intel Xeon).", "r²SCAN+rVV10 relaxation, with the learned potential PET-MAD choosing the steps, 4 runs (72 to 76 atoms): 22 to 36 s each on 16 vCPUs (AMD EPYC).", "r²SCAN+rVV10 single point, with a search for lower electronic states, 4 runs (72 to 76 atoms): 39 to 45 s each on 16 vCPUs (AMD EPYC).", "r²SCAN+rVV10 relaxation of a molecule in the DFT code, with the learned potential PET-MAD choosing the steps (2 atoms): 10 s on 8 vCPUs (AMD EPYC).", "r²SCAN+rVV10 single point of a molecule in the DFT code, with a search for lower electronic states (2 atoms): 13 s on 8 vCPUs (AMD EPYC)."]}